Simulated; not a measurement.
{"formula": "Fr3(HSeO4)(SeO4)", "space_group": "Cm", "property": "effective masses", "method": {"name": "r²SCAN without spin–orbit coupling or phonons, as the bare bands' conductivity masses, averaged over each edge's carriers at 300 K", "program": "The DFT code and BoltzTraP2 26.3.1"}, "notes": ["A carrier's mass is the harmonic mean over directions.", "The distance to the next band is the least at one k-point, among the states within 0.1 eV of the edge.", "A density-of-states mass gives the effective density of states at 300 K, and can lie under the conductivity mass where a band isn't parabolic.", "Spin–orbit coupling on its heavy atoms can change the masses markedly.", "Values are capped at 50 mₑ. A heavier mass is only rough, and the interpolation's noise can make it far too light.", "Coordinates of k are in the reciprocal axes of the conventional cell.", "The remaining notes are on the crystal's structure and ground state.", "Nearly all the compounds of Fr from which the hull is built are copies of like elements' compounds, so a missing competing phase is likelier than usual.", "The gap in r²SCAN is typically 20 to 30% too narrow, by our tests."], "caution": "Some of these results are doubtful; see the notes after them.", "structure": {"cell": {"a": 11.146, "b": 6.535, "c": 8.562, "beta": 111.97}, "sites": [["Fr", "2a", 0, 0, 0], ["Fr", "2a", 0.1974, 0, 0.6006], ["Fr", "2a", 0.3958, 0, 0.2205], ["H", "2a", 0.6746, 0, 0.611], ["Se", "2a", 0.6278, 0, 0.8487], ["Se", "2a", 0.7688, 0, 0.3757], ["O", "2a", 0.4893, 0, 0.8709], ["O", "2a", 0.5875, 0, 0.6311], ["O", "2a", 0.7993, 0, 0.5833], ["O", "2a", 0.9059, 0, 0.3461], ["O", "4b", 0.1836, 0.293, 0.296], ["O", "4b", 0.2121, 0.2918, 0.9162]], "relaxed_in": "r²SCAN", "starting_structure": "a guess, made by putting other elements into another crystal's structure, with its cell estimated from like compounds, by learned potentials and a fit to DFT's volumes"}, "values": {"electron_mass_mₑ": 0.49, "electron_masses_by_direction_mₑ": {"at 20° from [101]": 0.46, "at 4° from [10−1]": 0.5, "along b": 0.53}, "electron_density_of_states_mass_mₑ": 0.48, "effective_density_of_conduction_states_at_300_K_per_cm3": 8.4e+18, "conduction_bottom_at": "Γ", "distance_to_the_next_conduction_band_eV": 1.22, "hole_mass_mₑ": 47, "hole_masses_by_direction_mₑ": {"along b": 23, "at 2° from [10−1]": "over 50", "at 18° from [101]": "over 50"}, "hole_density_of_states_mass_mₑ": 23, "effective_density_of_valence_states_at_300_K_per_cm3": 2.7e+21, "valence_top_at": "near k = (0, 0.51, 0)", "distance_to_the_next_valence_band_eV": 0.02}, "ground_state": {"method": "r²SCAN", "program": "dft", "energy_above_hull_meV_per_atom": 0, "magnetic_order": "none"}, "notes_on_the_results": {"notes": ["Holes, whose edge lies at a point near k = (0, 0.51, 0): 23.1 mₑ along b, 71 at 2° from [10−1] and 150 at 18° from [101], with a harmonic mean of 47.0. Their density-of-states mass, with all bands and valleys, is 22.8 mₑ. At the edge's own wavevector, the next band lies 0.10 eV lower. Among the states within 0.1 eV of the edge, that vertical distance falls to about 0.02 eV."], "on_the_method": {"known_error": "We have no test on bands as narrow as its holes', whose masses depend strongly on the functional, and whose real carriers often hop as small polarons, while in our tests the electrons' masses of 12 semiconductors were 8% off HSE06's."}}, "run_times": {"this_property": ["r²SCAN single point with band energies, 5 runs (14 atoms, 30 k-points): from 25 s (bands at 57 k-points) to 2.1 min (bands at 320 k-points) on 16 vCPUs (Intel Xeon), summing to 5.5 min.", "r²SCAN single point with band energies (14 atoms, 30 k-points, bands at 1 k-point): 42 s on 4 vCPUs (Intel Xeon).", "BoltzTraP2, band interpolation and Boltzmann transport (14 atoms, 4 bands, 233 irreducible k-points): 5 s on 4 vCPUs (AMD EPYC).", "Together these used 91 vCPU-minutes."]}}